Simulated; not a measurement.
{"material": "Pm-3m TaIr₃(100) on Fdd2 Ag₂O₃(010)", "family": "metals on semiconductors and insulators", "design": {"substrate": "Ag2O3", "film": "TaIr3", "fit": 1}, "method": "One abrupt interface between two stoichiometric slabs in vacuum, at 0 K, with the film strained to the substrate. Indices are on the axes of each space group's standard setting. Each crystal was relaxed beforehand in r²SCAN+rVV10 in VASP. The learned potential PET-MAD ranked its faces and endings, and with D3 chose the arrangement, and but for magnetic metals and some other magnets set the film's thinning and inner displacements and each slab's far face, which DFT holds as they are. r²SCAN+rVV10 in our DFT code (PAW, 480 eV, dipole correction) relaxed up to 6 Å on each side of the interface, and the same atoms of each slab alone, for up to three pairs of endings. The values are those of the pair with the highest work of separation less the cost of its two cuts, which is the potential's less what the bare slabs gain in DFT. Band edges are those of the unstrained bulk crystals in HSE06, plus any spin–orbit shift from r²SCAN in VASP, lined up by the atoms' potentials in each slab's middle, and followed to the interface along any field there.", "check_against_measurements": {"summary": "The barriers were compared with published measurements on 249 pairs, whatever face was measured and with a pair's two barriers related by its measured gap, and were 0.45 eV off for electrons and 0.53 for holes (root mean square), with the largest misses on wide gaps. Their differences between two substrates under one metal beat predicting none, though for electrons only narrowly without the gaps of over 5 eV, but those between two metals on one substrate didn't: they were 0.44 eV off against 0.38, though 70% of those measured at 0.2 eV or more had the right sign. The works were compared with those of 62 pairs, mostly from liquid drops on ceramics or glass and then raised by 28% (the median by which the solid metals' calculated surface energies exceed their liquids' measured surface tensions), and were 0.76 J/m² too high on average, most of all on nitrides, SiC and diamond, and their differences were worse than predicting none (1.04 against 0.54 J/m²). The dipole is unchecked. Where two metals' barriers were calculated to differ by 0.65 eV or more, the measured difference was typically a third of that, so a ranking of metals is the calculation's, and may not hold in real contacts. The 25 electron barriers that were calculated at 0.6 eV or less, with 1.5 eV or more for holes, were 0.5 eV too low on average. About a fifth of the library was added after this comparison: most of its magnets, ordered alloys and semimetals, every crystal of over 24 atoms, and those with Pr, Nd or a noble gas. Eleven electron barriers with those metals, seven of them Cr's, were then 0.77 eV off, or 0.43 without Cr on BN, which was 2.2 eV too low. Three more were stopped unfinished.", "properties": {"electron barrier": {"bar": "missed, with an error in a change of substrate of 0.63 eV, against a bar of 0.40 and 1.31 for predicting no change", "least_change_taken_as_resolved": "0.65 eV"}, "hole barrier": {"bar": "missed, with an error in a change of substrate of 0.80 eV, against a bar of 0.40 and 1.71 for predicting no change", "least_change_taken_as_resolved": "0.8 eV"}}, "failed": {"a barrier's change between two metals on one substrate": "an error of 0.44 eV, against a bar of 0.40 and 0.38 for predicting no change", "work of separation": "an error in a change of 1.04 J/m², against a bar of 0.45 and 0.54 for predicting no change"}}, "known_limit": "Against measurements of liquid metals on crystals with a gap, this method's works of separation did worse than predicting no change. They are those of ideal, clean faces, and can be many times the measured ones, above all on diamond, SiC and nitrides. Our DFT code often warns that a k-mesh, which is shifted off Γ, lacks the crystal's symmetry. For 107 bulk crystals with that warning, the HSE06 gaps were within 0.1 eV of VASP's. Its effect on the slabs is untested.", "warnings": ["Nothing tests how far the two crystals would react in time, or whether this interface could be grown. Other faces, endings or oxygen contents can give very different values."], "caution": "Some of these results are doubtful; see the notes after them.", "substrate": {"formula": "Ag2O3", "space_group": "Fdd2", "lattice_lengths_A": [10.478, 12.9, 3.621], "face": "(010)", "cells_in_the_ending": 1, "outer_planes_before_relaxing": "O, Ag at 0.5 Å, O at 1.1 Å, Ag at 1.7 Å", "on_the_relaxed_bare_face": "each element's outermost atom lies at a depth of 0.0 Å for O and 0.5 Å for Ag", "hse06_gap_eV": 1.7, "r2scan_rvv10_gap_without_spin_orbit_coupling_eV": 0.71, "spin_orbit_coupling_included": true, "bare_ionisation_energy_eV": 7.61, "bare_electron_affinity_eV": 5.91}, "film": {"formula": "TaIr3", "space_group": "Pm-3m", "lattice_lengths_A": [3.886, 3.886, 3.886], "face": "(100)", "cells_in_the_ending": 1, "outer_planes_before_relaxing": "TaIr, Ir₂ at 1.9 Å", "on_the_relaxed_bare_face": "each element's outermost atom lies at a depth of 0.0 Å for Ta and 0.1 Å for Ir", "note": "The lattice lengths are the unstrained crystal's, and the bare levels the strained film's.", "bare_work_function_eV": 5.18}, "fit": "4 cells of TaIr₃(100) on 3 of Ag₂O₃(010), with [001] along [103], in 56.9 Å² and 153 atoms; the film is strained by −1.2% and −4.7% in the plane and +2.2% along its normal", "values": {"electron_barrier_eV": 0.3, "hole_barrier_eV": 1.4, "work_of_separation_J_per_m2": 7.45, "shortest_distance_across_A": 1.81, "interface_dipole_eV": -1.03}, "standard_errors": {}, "definitions": {"electron_barrier_eV": "The substrate's conduction edge less the Fermi level.", "hole_barrier_eV": "The Fermi level less the substrate's valence edge.", "work_of_separation_J_per_m2": "The energy to part the interface into two relaxed slabs, with the film still strained.", "shortest_distance_across_A": "The shortest distance between an atom of the substrate and one of the film.", "interface_dipole_eV": "How far joining raises the film's levels against the substrate's, from where a common vacuum level puts them."}, "search": ["the learned potential PET-MAD, with D3's dispersion, relaxed 32 placings of 2 pairs of endings, and has a work of separation of 7.78 J/m² for this one", "Ag₂O₃ ends, before relaxing and in one cell of its face, in O, Ag at 0.5 Å, O at 1.1 Å, Ag at 1.7 Å", "TaIr₃ ends, before relaxing and in one cell of its face, in TaIr, Ir₂ at 1.9 Å"], "other_endings": [], "bonding": "shortest distance across 1.81 Å (Ta–O, the film's atom first); contacts within 1.17 times their covalent radii and 0.7 Å of both atoms' shortest: Ta–O 19.3 per nm² at 1.81–2.34 Å, Ir–O 12.3 per nm² at 2.12–2.22 Å, Ir–Ag 1.8 per nm² at 2.83 Å", "structure": {"cell_A": [[-5.431, -5.239, 0.0], [5.431, -5.239, 0.0], [0.0, 0.0, 48.0]], "symbols": "O Ag O Ag O O Ag O Ag O O Ag O Ag O O Ag O Ag O O Ag O Ag O O Ag O Ag O O Ag O Ag O O Ag O Ag O O Ag O Ag O O Ag O Ag O O Ag O Ag O O Ag O Ag O O Ag O Ag O O Ag O Ag O O Ag O Ag O O Ag O Ag O O Ag O Ag O O Ag O Ag O O Ag O Ag O O Ag O Ag O O Ag O Ag O Ir Ir Ta Ir Ir Ir Ta Ir Ir Ir Ta Ir Ir Ir Ta Ir Ir Ir Ta Ir Ir Ir Ta Ir Ir Ir Ta Ir Ir Ir Ta Ir Ir Ir Ta Ir Ir Ir Ta Ir Ir Ir Ta Ir Ir Ir Ta Ir", "substrate_atoms": 105, "positions_from_the_learned_potential_A": [[0.8, -2.61, 7.39], [-0.58, -1.3, 7.86], [-0.21, -5.21, 8.14], [0.99, -3.8, 8.95], [-1.24, -2.46, 9.54], [1.39, -5.06, 10.55], [3.62, -6.48, 11.03], [0.55, -2.62, 11.66], [-1.83, -4.02, 12.24], [3.21, -5.42, 12.7], [-1.32, -2.8, 13.8], [2.72, -6.62, 14.26], [1.47, -5.24, 14.86], [-0.9, -3.86, 15.46], [0.49, -2.44, 15.92], [-0.41, -5.06, 17.02], [0.0, -1.24, 17.48], [-1.25, -2.62, 18.09], [0.0, -4.0, 18.69], [5.02, -5.42, 19.15], [0.49, -2.8, 20.25], [-0.9, -1.38, 20.71], [-0.34, -5.24, 21.31], [0.91, -3.86, 21.91], [-1.32, -2.44, 22.37], [1.4, -5.06, 23.47], [3.61, -6.47, 23.94], [0.52, -2.64, 24.57], [-1.76, -4.05, 25.17], [3.11, -5.49, 25.68], [-1.52, -3.24, 27.01], [1.68, -6.93, 26.54], [1.7, -5.5, 28.33], [-0.6, -4.85, 28.21], [0.73, -2.47, 29.37], [-1.01, -7.85, 7.39], [-2.39, -6.54, 7.86], [3.41, -5.21, 8.14], [-0.82, -9.04, 8.95], [2.38, -2.46, 9.54], [5.01, -5.06, 10.55], [-3.62, -6.48, 11.03], [-1.26, -7.86, 11.66], [1.79, -4.02, 12.24], [-4.03, -5.42, 12.7], [2.3, -2.8, 13.8], [0.91, -1.38, 14.26], [5.09, -5.24, 14.86], [2.72, -3.86, 15.46], [-1.32, -7.68, 15.92], [3.21, -5.06, 17.02], [-1.81, -6.47, 17.48], [2.37, -2.62, 18.09], [3.63, -4.0, 18.69], [-2.22, -5.42, 19.15], [-1.32, -8.04, 20.25], [-2.71, -6.62, 20.71], [3.28, -5.24, 21.31], [-0.9, -9.09, 21.91], [2.3, -2.44, 22.37], [5.02, -5.06, 23.47], [-3.65, -6.47, 23.94], [-1.25, -7.88, 24.6], [1.81, -4.02, 25.16], [-4.12, -5.5, 25.71], [2.11, -3.05, 26.9], [-0.03, -1.7, 26.75], [0.03, -10.31, 29.43], [3.81, -4.39, 27.69], [0.82, -7.84, 29.33], [2.61, -7.85, 7.39], [1.23, -6.54, 7.86], [-3.83, -5.21, 8.14], [-2.63, -3.8, 8.95], [0.57, -7.7, 9.54], [-2.23, -5.06, 10.55], [-0.0, -6.48, 11.03], [2.36, -7.86, 11.66], [-0.02, -9.26, 12.24], [-0.41, -5.42, 12.7], [0.49, -8.04, 13.8], [-0.9, -6.62, 14.26], [-2.15, -5.24, 14.86], [0.91, -9.09, 15.46], [2.3, -7.68, 15.92], [-4.03, -5.06, 17.02], [1.81, -6.47, 17.48], [0.56, -7.86, 18.09], [-3.62, -4.0, 18.69], [1.4, -5.42, 19.15], [2.3, -8.04, 20.25], [0.91, -6.62, 20.71], [-3.96, -5.24, 21.31], [-2.71, -3.86, 21.91], [0.49, -7.68, 22.37], [-2.22, -5.06, 23.47], [-0.01, -6.47, 23.94], [2.37, -7.88, 24.65], [0.01, -9.31, 25.16], [-0.46, -5.49, 25.73], [0.3, -8.5, 26.95], [-1.94, -6.8, 26.55], [-2.12, -7.33, 29.7], [-3.35, -4.55, 27.87], [-2.09, -2.1, 29.7], [0.47, -2.03, 40.61], [0.47, -9.89, 40.61], [-3.61, -5.96, 38.75], [4.54, -5.96, 38.72], [0.47, -2.03, 36.72], [0.47, -9.89, 36.72], [-3.59, -5.95, 34.74], [4.59, -5.97, 34.74], [0.49, -2.02, 32.65], [0.48, -9.89, 32.62], [-3.9, -6.12, 30.37], [4.2, -5.84, 30.93], [-2.25, -4.65, 40.61], [3.18, -7.27, 40.61], [-0.89, -3.34, 38.75], [1.82, -8.58, 38.72], [-2.25, -4.65, 36.72], [3.18, -7.27, 36.72], [-0.9, -3.35, 34.71], [1.77, -8.57, 34.73], [-2.25, -4.64, 32.86], [3.17, -7.26, 32.83], [-0.62, -3.26, 30.57], [-3.36, -3.43, 30.88], [3.18, -4.65, 40.61], [-2.25, -7.27, 40.61], [-0.89, -8.58, 38.75], [1.82, -3.34, 38.72], [3.18, -4.65, 36.72], [-2.25, -7.27, 36.72], [-0.9, -8.58, 34.71], [1.78, -3.32, 34.74], [3.16, -4.64, 32.9], [-2.25, -7.25, 32.82], [-0.63, -8.54, 30.45], [2.03, -3.49, 30.92], [0.47, -7.27, 40.61], [0.47, -4.65, 40.61], [1.83, -5.96, 38.75], [-0.89, -5.96, 38.72], [0.47, -7.27, 36.72], [0.47, -4.65, 36.72], [1.84, -5.95, 34.75], [-0.85, -5.97, 34.74], [0.45, -7.27, 32.62], [0.47, -4.66, 32.67], [1.55, -6.08, 30.04], [-1.11, -5.81, 30.81]], "relaxed_positions_A": [[0.8, -2.61, 7.39], [-0.58, -1.3, 7.86], [-0.21, -5.21, 8.14], [0.99, -3.8, 8.95], [-1.24, -2.46, 9.54], [1.39, -5.06, 10.55], [3.62, -6.48, 11.03], [0.55, -2.62, 11.66], [-1.83, -4.02, 12.24], [3.21, -5.42, 12.7], [-1.32, -2.8, 13.8], [2.72, -6.62, 14.26], [1.47, -5.24, 14.86], [-0.9, -3.86, 15.46], [0.49, -2.44, 15.92], [-0.41, -5.06, 17.02], [0.0, -1.24, 17.48], [-1.25, -2.62, 18.09], [0.0, -4.0, 18.69], [5.02, -5.42, 19.15], [0.49, -2.8, 20.25], [-0.9, -1.38, 20.71], [-0.34, -5.24, 21.31], [0.91, -3.86, 21.91], [-1.32, -2.44, 22.37], [1.4, -5.06, 23.47], [3.62, -6.46, 23.95], [0.54, -2.62, 24.57], [-1.77, -4.05, 25.16], [3.08, -5.5, 25.7], [-1.5, -3.22, 26.98], [1.71, -6.97, 26.56], [1.67, -5.53, 28.33], [-0.59, -4.81, 28.22], [0.72, -2.48, 29.38], [-1.01, -7.85, 7.39], [-2.39, -6.54, 7.86], [3.41, -5.21, 8.14], [-0.82, -9.04, 8.95], [2.38, -2.46, 9.54], [5.01, -5.06, 10.55], [-3.62, -6.48, 11.03], [-1.26, -7.86, 11.66], [1.79, -4.02, 12.24], [-4.03, -5.42, 12.7], [2.3, -2.8, 13.8], [0.91, -1.38, 14.26], [5.09, -5.24, 14.86], [2.72, -3.86, 15.46], [-1.32, -7.68, 15.92], [3.21, -5.06, 17.02], [-1.81, -6.47, 17.48], [2.37, -2.62, 18.09], [3.63, -4.0, 18.69], [-2.22, -5.42, 19.15], [-1.32, -8.04, 20.25], [-2.71, -6.62, 20.71], [3.28, -5.24, 21.31], [-0.9, -9.09, 21.91], [2.3, -2.44, 22.37], [5.02, -5.06, 23.47], [-3.63, -6.47, 23.95], [-1.24, -7.89, 24.57], [1.8, -4.02, 25.16], [-4.12, -5.5, 25.72], [2.09, -3.07, 26.9], [0.01, -1.71, 26.8], [0.03, -10.33, 29.43], [3.8, -4.41, 27.7], [0.8, -7.86, 29.33], [2.61, -7.85, 7.39], [1.23, -6.54, 7.86], [-3.83, -5.21, 8.14], [-2.63, -3.8, 8.95], [0.57, -7.7, 9.54], [-2.23, -5.06, 10.55], [-0.0, -6.48, 11.03], [2.36, -7.86, 11.66], [-0.02, -9.26, 12.24], [-0.41, -5.42, 12.7], [0.49, -8.04, 13.8], [-0.9, -6.62, 14.26], [-2.15, -5.24, 14.86], [0.91, -9.09, 15.46], [2.3, -7.68, 15.92], [-4.03, -5.06, 17.02], [1.81, -6.47, 17.48], [0.56, -7.86, 18.09], [-3.62, -4.0, 18.69], [1.4, -5.42, 19.15], [2.3, -8.04, 20.25], [0.91, -6.62, 20.71], [-3.96, -5.24, 21.31], [-2.71, -3.86, 21.91], [0.49, -7.68, 22.37], [-2.22, -5.06, 23.47], [-0.0, -6.47, 23.94], [2.37, -7.86, 24.65], [0.01, -9.31, 25.15], [-0.47, -5.49, 25.71], [0.29, -8.51, 26.94], [-1.93, -6.82, 26.6], [-2.11, -7.39, 29.72], [-3.34, -4.56, 27.89], [-2.08, -2.12, 29.7], [0.47, -2.03, 40.62], [0.47, -9.89, 40.63], [-3.61, -5.96, 38.76], [4.54, -5.96, 38.73], [0.47, -2.03, 36.73], [0.47, -9.89, 36.73], [-3.58, -5.94, 34.76], [4.59, -5.97, 34.74], [0.49, -2.01, 32.65], [0.49, -9.9, 32.64], [-3.94, -6.11, 30.41], [4.14, -5.81, 30.91], [-2.25, -4.65, 40.62], [3.18, -7.27, 40.63], [-0.89, -3.34, 38.76], [1.82, -8.58, 38.73], [-2.25, -4.65, 36.73], [3.18, -7.27, 36.73], [-0.9, -3.35, 34.72], [1.78, -8.57, 34.74], [-2.26, -4.64, 32.86], [3.17, -7.27, 32.83], [-0.64, -3.25, 30.59], [-3.34, -3.42, 30.85], [3.18, -4.65, 40.62], [-2.25, -7.27, 40.63], [-0.89, -8.58, 38.76], [1.82, -3.34, 38.73], [3.18, -4.65, 36.73], [-2.25, -7.27, 36.73], [-0.9, -8.58, 34.71], [1.78, -3.32, 34.75], [3.16, -4.64, 32.9], [-2.26, -7.25, 32.82], [-0.62, -8.56, 30.47], [2.05, -3.46, 30.87], [0.47, -7.27, 40.62], [0.47, -4.65, 40.63], [1.83, -5.96, 38.76], [-0.89, -5.96, 38.73], [0.47, -7.27, 36.73], [0.47, -4.65, 36.73], [1.84, -5.95, 34.76], [-0.86, -5.97, 34.74], [0.45, -7.27, 32.62], [0.48, -4.66, 32.69], [1.5, -6.07, 30.04], [-1.14, -5.8, 30.82]], "largest_force_eV_per_A": 0.047}, "notes_on_the_results": {"warnings": ["The slab of Ag₂O₃ carries a field, by which its levels are put 0.19 eV lower at the interface than in its middle. The values are less sure for that.", "The joined cell has rearranged, moving an atom of O in Ag₂O₃ by 2.9 Å, and another search could end elsewhere.", "The crystals have begun to react or mix, and the values include that. These atoms have lost at least half of their shortest bonds to their own crystal, and are bonded to the other: 5 O of Ag₂O₃ (from Ag to Ta)."]}, "run_times": ["structure search with the learned potential PET-MAD and D3 (153 atoms): 421 s on 16 vCPUs (AMD EPYC).", "r²SCAN+rVV10 potentials and edges of a bulk crystal in our DFT code (10 atoms): 10 s on 16 vCPUs (Intel Xeon).", "HSE06 band edges of a bulk crystal in our DFT code (10 atoms): 29 s on 16 vCPUs (Intel Xeon).", "r²SCAN+rVV10 relaxation of a slab in our DFT code, 3 runs (48 to 153 atoms): 43 to 987 s each on 16 vCPUs (AMD EPYC, Intel Xeon).", "r²SCAN+rVV10 single point of a slab in our DFT code, 3 runs (48 to 153 atoms): 27 to 865 s each on 16 vCPUs (AMD EPYC, Intel Xeon)."]}